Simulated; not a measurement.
{"reaction": "Rh(Me-amd)(CO) + Si2H6 → Rh(Me-amd)(SiH3)2(CO)", "what": "Oxidative addition in the gas: the metal inserts into the Si–SiH3 bond of Si2H6.", "abbreviations": {"Me-amd": "N,N'-dimethylacetamidinate, C4H9N2"}, "about": "One reaction of two uncharged molecules in the gas. The first is a precursor for atomic layer or chemical vapour deposition, a fragment of one or the product of its earlier exchanges, and the other a co-reactant, etchant, by-product or radical that it may meet. Such reactions run where doses overlap, and are only analogues of those on a surface. The reaction was listed by rule, so the same pair may react faster in another way, and its molecules may never have been made. Each is taken as a monomer, though some, such as BH3 and many of Al's, dimerise. Formulas show which atoms are joined, and no multiple bonds.", "method": {"program": "PySCF 2.15.1, in Gaussian basis sets with density fitting. Elements beyond Kr have scalar-relativistic core potentials, and lighter ones no relativity.", "search": "The learned potential OrbMol-v2 searched each molecule's shapes, conformers and spins. It sought the path from random guesses with the bonds half made, and by drawing the free molecules together, and followed each saddle down on both sides. Isomers of one complex are taken to interconvert freely.", "structures": "The lowest few forms of each molecule and the lowest path's saddles were relaxed in ωB97X-D3(BJ), in def2-TZVP with def2-SVP on C and H. So were that path's intermediates, and the reactants' complex and the deepest one where the potential binds them by over 34 kJ/mol, in one whole spin. That functional also gave the harmonic vibrations (by finite differences), the dipoles, the Mayer bond orders and the Hirshfeld charges, whose free atoms are spherical, spin-restricted Hartree–Fock ones.", "energies": "Single points on those structures in def2-TZVPD, with no counterpoise correction. ωB97M-V is the main method, and each molecule has the spin that is lowest in it. Open shells are unrestricted, and so is a singlet saddle, pair's complex or molecule with a partly filled d shell, where ωB97X-D3(BJ) finds that lower. Those states were tested for stability only in that functional, from which the others start. The d⁰ molecules of Cr, Ru and Os were tested too, unless a doubt says otherwise, but are taken as open shells only where all four functionals prefer that by 8 kJ/mol or more, since exact exchange favours it. Other singlet molecules are restricted and untested. r²SCAN has no exact exchange, and usually puts barriers too low. Spin–orbit coupling is left out, but for the levels of free O, OH and halogen atoms, which are from separate first-order PBE0 runs in our DFT code.", "thermal_terms": "Ideal gases at 1 bar, of rigid rotors with unscaled harmonic vibrations, each in one conformer. The entropy of modes under about 100 cm⁻¹ is damped by Grimme's formula. All the methods share these terms."}, "known_errors": ["Against measurements on small molecules, ωB97M-V missed three of our five marks. Its reaction enthalpies are off by 7 kJ/mol on average (8%) in 27 cases with no transition metal, which passed, and by 20 (24%) in 14 with one, which missed. Its 16 rates of abstraction are off threefold on average, which passed. Its 12 other rates are off twentyfold, and their changes between like cases by 106%, which missed. The worst are its only two of transition metals: Ti(NMe2)4 with NH3 is ten million times too slow, for no known reason, and Fe(CO)4 with H2, which changes spin, 20,000 times too fast. Its 20 activation energies are off by 7 kJ/mol (42%), which missed. In that order CCSD(T), which lacks that Ti case, is off by 6%, 16%, elevenfold, eightfold and 21%. Four more cases have no calculated rate. Nearly all the rates are of silanes and germanes, and none is of Mo, W, Ru, Rh or Ir, nor of an exchange between centres, a silylation, an addition to an oxo or a transfer of O.", "In 47 random cases with a rate, most of them small, a separate search from other random starts gave one over ten times higher in 1 (2%), by 300,000 times, and over ten times lower in 2.", "DFT refines only the potential's lowest saddle for a stage, unless that fails. "], "molecules": {"Rh(Me-amd)(CO)": {"spin": "singlet", "charges_e": ["Rh +0.21"], "dipole_D": 3.71, "symmetry_number": 1}, "Si2H6": {"spin": "singlet", "reacting_bonds": ["Si–Si 2.33 Å, order 0.95"], "charges_e": ["Si +0.20"], "dipole_D": 0.0, "symmetry_number": 6}, "Rh(Me-amd)(SiH3)2(CO)": {"spin": "singlet", "reacting_bonds": ["Rh–Si 2.30 Å, order 0.90", "Rh–Si 2.30 Å, order 0.91"], "charges_e": ["Rh +0.24"], "dipole_D": 4.32, "symmetry_number": 1}}, "the_parted_bond_in_the_product": "Si–Si 2.78 Å, order 0.25", "reaction_enthalpy_at_298_K_kJ_mol": {"ωB97M-V": -206.6, "PW6B95-D3(BJ)": -201.2, "PBE0-D3(BJ)": -209.4, "r²SCAN-D4": -227.2, "range": "26.0 kJ/mol, 12% of their mean size", "signs": "agree"}, "of_which_zero_point_kJ_mol": 8.7, "reaction_entropy_at_298_K_J_mol_K": -179.7, "ωB97M-V_reaction_free_energy_at_1_bar_kJ_mol": {"100 °C": -139.2, "200 °C": -120.9, "300 °C": -102.7, "400 °C": -84.7}, "paths": [{"whole_spin": "singlet", "tries": 288, "path": "None was found, which doesn't show that the reaction is slow."}], "notes_on_the_results": {"doubts": ["In the product the parted bond is only 0.45 Å longer than it was, so some of it remains, as a bridge or as in a σ complex."]}, "run_times": ["search over shapes, conformers and spins, with the learned potential OrbMol-v2, 2 runs (8 to 18 atoms): 16 to 146 s each on 4 vCPUs (AMD EPYC, Intel Xeon).", "ωB97X-D3(BJ) relaxations and vibrations, and single points in four functionals, in PySCF (18 atoms): 2,462 s on 8 vCPUs (AMD EPYC).", "ωB97X-D3(BJ) relaxations and vibrations, and single points in four functionals, in PySCF (8 atoms): 60 s on 4 vCPUs (AMD EPYC).", "search over shapes, conformers and spins, with the learned potential OrbMol-v2 (26 atoms): 128 s on 16 vCPUs (AMD EPYC).", "ωB97X-D3(BJ) relaxations and vibrations, and single points in four functionals, in PySCF (26 atoms): 3,604 s on 16 vCPUs (AMD EPYC).", "search for a reaction's path, with the learned potential OrbMol-v2, 2 runs (26 atoms): 1,468 to 2,682 s each on 16 vCPUs (AMD EPYC)."]}